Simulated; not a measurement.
{"material": "perovskite CaTiO₃ with 5 Hf for Ti in 8 formula units, with its cations in a quasi-random order, stress-free", "wanted": "its energy against competing phases", "series": ["perovskite ATiO₃ with 5 Hf for Ti in 8 formula units, with its cations in a quasi-random order, stress-free: A changes", "perovskite CaTiO₃ with 5 M for Ti in 8 formula units, with its cations in a quasi-random order, stress-free: M changes", "perovskite CaTiO₃ with n times 1 Hf for Ti, with its cations in a quasi-random order, stress-free: the share changes"], "method": "Plane-wave PAW DFT in VASP 6.6.1 (a patched build, r10), at 0 K and without spin, in a neutral periodic cell, Ca₈Ti₃Hf₅O₂₄. It has a cutoff of 600 eV, mostly the GW potentials, a correction for Pulay stress, and 8 k-points, moved a quarter of a step off Γ. Its cations' order is the one in that cell whose pair correlations are nearest to a random alloy's. The learned potential PET-MAD searched for distortions from 34 shaken starts, and PBEsol relaxed its lowest 3 minima and went on from the lowest. As the cell repeats, its remaining Ti atoms form endless sheets of sites under 4 Å apart. Each functional relaxed the atoms and the lattice itself, and went on downhill wherever a vibration at Γ was unstable, alone or with a strain, whose stiffness was taken from the learned potential. So only distortions with this cell's period were tried. Each other phase has its own search and relaxations, in a cell and on a k-mesh of its own. HSE06's energies are for the r²SCAN+rVV10 structures, as PBEsol's on a fine k-mesh plus the hybrid's change from it on a coarse one.", "definitions": "A formula unit is that of the undoped host, CaTiO₃, with its share of any added or missing atoms. Energies have no zero-point or thermal part, and no surfaces. A cell's framework is the bonds of the cations on Ti's sites, up to 1.3 times each one's mean length. The cell counts as its phase while it keeps most of the ideal framework's bonds, gains few others, and keeps roughly its shape, so it may be tilted, distorted, or rebuilt around a dopant. Coordinations are Hoppe's effective ones. Other compounds of these elements, which weren't tried, may lie lower.", "known_errors": ["These energies have no check against measurements for such oxides.", "In four cases, finer k-meshes moved these energies by up to 1.5 meV per formula unit (6% of that difference), and HSE06's by up to 4 meV (1% of that one).", "A doped cell is one arrangement, and not an average over them. So the arrangement, and the cell's shape, can decide the sign of a change, and of a trend with the share.", "The learned potential slightly favours polar forms. Of the first 135 cells that were searched again from another seed, two ended lower, by 1 and 4 meV per formula unit. "], "a_formula_unit_could_split_into": {"perovskite CaTiO₃": 0.375, "perovskite CaHfO₃": 0.625}, "its energy over the compounds into which it could split, in meV per formula unit": {"r²SCAN+rVV10": 62.0, "PBEsol": 59.2, "LDA": 66.1, "HSE06": 62.1, "methods_agree_on_the_sign": "yes"}, "each_phase_in_r²SCAN+rVV10": {"perovskite": {"space_group": "P1", "a_b_c_A": [3.915, 3.917, 3.929], "volume_per_formula_unit_A3": 60.23, "mean_bond_A_and_coordination": {"Ca": [2.448, 6.8], "Ti": [1.956, 5.5], "Hf": [2.068, 6.0]}, "framework's_bonds": {"ideal": 48, "lost": 0, "new": 0}, "largest_shift_from_an_ideal_site_A": 0.67, "HSE06_gap_eV": 4.55}, "perovskite CaTiO₃": {"space_group": "Pnma", "a_b_c_A": [3.813, 3.813, 3.802], "volume_per_formula_unit_A3": 55.25, "mean_bond_A_and_coordination": {"Ca": [2.462, 7.7], "Ti": [1.953, 6.0]}, "framework's_bonds": {"ideal": 24, "lost": 0, "new": 0}, "largest_shift_from_an_ideal_site_A": 0.44, "HSE06_gap_eV": 3.97}, "perovskite CaHfO₃": {"space_group": "Pnma", "a_b_c_A": [3.98, 3.98, 3.971], "volume_per_formula_unit_A3": 62.87, "mean_bond_A_and_coordination": {"Ca": [2.443, 6.4], "Hf": [2.079, 6.0]}, "framework's_bonds": {"ideal": 24, "lost": 0, "new": 0}, "largest_shift_from_an_ideal_site_A": 0.62, "HSE06_gap_eV": 6.17}}, "run_times": ["a search with the learned potential PET-MAD, 3 runs (20 to 40 atoms): 56 to 191 s each on 16 vCPUs (AMD EPYC, Intel Xeon).", "PBEsol relaxation in VASP, 4 runs (40 atoms): 216 to 513 s each on 32 vCPUs (AMD EPYC, Intel Xeon).", "PBEsol forces on displaced atoms in VASP, 13 runs (40 atoms): 1,471 to 2,738 s each on 32 vCPUs (AMD EPYC, Intel Xeon).", "r²SCAN+rVV10 relaxation in VASP (40 atoms): 962 s on 32 vCPUs (AMD EPYC).", "PBEsol permittivity and Born charges by perturbation theory in VASP, 2 runs (40 atoms): 885 to 1,156 s each on 32 vCPUs (AMD EPYC).", "r²SCAN+rVV10 forces on displaced atoms in VASP, 7 runs (40 atoms): 566 to 1,280 s each on 32 vCPUs (AMD EPYC, Intel Xeon).", "r²SCAN+rVV10 relaxation under constant forces in VASP, 2 runs (40 atoms): 1,208 to 1,613 s each on 32 vCPUs (AMD EPYC).", "r²SCAN+rVV10 levels on a fine mesh in VASP (40 atoms): 867 s on 32 vCPUs (AMD EPYC).", "PBEsol relaxation under constant forces in VASP, 2 runs (40 atoms): 272 to 447 s each on 32 vCPUs (AMD EPYC, Intel Xeon).", "PBEsol levels on a fine mesh in VASP, 2 runs (40 atoms): 677 to 714 s each on 32 vCPUs (AMD EPYC).", "LDA relaxation in VASP (40 atoms): 554 s on 32 vCPUs (AMD EPYC).", "LDA forces on displaced atoms in VASP, 4 runs (40 atoms): 193 to 1,678 s each on 32 vCPUs (AMD EPYC, Intel Xeon).", "LDA permittivity and Born charges by perturbation theory in VASP (40 atoms): 1,192 s on 32 vCPUs (AMD EPYC).", "LDA relaxation under constant forces in VASP, 2 runs (40 atoms): 375 to 510 s each on 32 vCPUs (AMD EPYC).", "LDA levels on a fine mesh in VASP (40 atoms): 562 s on 32 vCPUs (AMD EPYC).", "HSE06 single point in VASP, 3 runs (20 to 40 atoms): 391 to 1,426 s each on 32 vCPUs (AMD EPYC, Intel Xeon).", "dielectric-dependent hybrid single point in VASP (40 atoms): 1,597 s on 32 vCPUs (AMD EPYC).", "PBEsol relaxation in VASP, 4 runs (20 atoms): 103 to 194 s each on 16 vCPUs (AMD EPYC, Intel Xeon).", "PBEsol forces on displaced atoms in VASP, 4 runs (20 atoms): 459 to 638 s each on 16 vCPUs (AMD EPYC, Intel Xeon).", "r²SCAN+rVV10 relaxation in VASP, 2 runs (20 atoms): 630 to 703 s each on 16 vCPUs (AMD EPYC).", "PBEsol permittivity and Born charges by perturbation theory in VASP, 2 runs (20 atoms): 519 to 872 s each on 16 vCPUs (AMD EPYC).", "r²SCAN+rVV10 forces on displaced atoms in VASP, 5 runs (20 atoms): 498 to 1,066 s each on 16 vCPUs (AMD EPYC, Intel Xeon).", "LDA relaxation in VASP, 2 runs (20 atoms): 141 to 231 s each on 16 vCPUs (AMD EPYC).", "LDA forces on displaced atoms in VASP, 4 runs (20 atoms): 151 to 623 s each on 16 vCPUs (AMD EPYC).", "PBEsol levels on a fine mesh in VASP, 2 runs (20 atoms): 107 to 204 s each on 16 vCPUs (AMD EPYC, Intel Xeon)."]}